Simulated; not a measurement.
{"formula": "MgRh2B2", "space_group": "Fddd", "property": "Bader charges", "method": {"name": "r²SCAN, with Bader's analysis of the density", "program": "our DFT code", "known_error": "In our tests on over 100 crystals, our DFT code's and VASP's mean charges of an element differed by 0.01 e in the median, and by about 0.3 e at most, in perchlorates, where our DFT code's match a calculation with all the electrons."}, "notes": ["A Bader charge is not an oxidation state: in a salt it's usually smaller, and in an alloy it also counts how the atoms share the space.", "Our own script averages the atoms' charges, and gives any maximum of the density on a bond between two like atoms of a non-metal or metalloid to those atoms.", "Electrons between the atoms, as in an electride, count as an atom's unless the density has a maximum there."], "caution": "The crystal's structure or ground state is in some doubt; see the notes after the results.", "structure": {"origin_choice": 2, "cell": {"a": 5.277, "b": 9.154, "c": 11.06}, "sites": [["Mg", "8a", 0.125, 0.125, 0.125], ["Rh", "16g", 0.125, 0.125, 0.5009], ["B", "16f", 0.125, 0.4477, 0.125]], "relaxed_in": "r²SCAN", "starting_structure": "a guess, made by putting other elements into another crystal's structure, and relaxing or resizing it with learned potentials"}, "values": {"mean_charges_e": {"Mg": 1.65, "Rh": -0.85, "B": 0.03}, "mean_basin_volumes_Å3": {"Mg": 6.6, "Rh": 20.2, "B": 9.9}}, "ground_state": {"method": "r²SCAN", "program": "our DFT code", "energy_above_hull_meV_per_atom": 62, "magnetic_order": "none"}, "notes_on_the_results": {"notes": ["The remaining notes are on the crystal's structure and ground state.", "Another structure of this formula, one built by analogy with a form of BaRh₂B₂, in space group I4/mmm, lies 61 meV per atom below the crystal."]}, "run_times": {"this_property": ["Our DFT code, r²SCAN single point with Bader charges (10 atoms, 675 k-points): 57 s on 4 vCPUs (Intel Xeon)."]}}